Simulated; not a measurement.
{"formula": "Zr4PdGa", "space_group": "P4/mcc", "property": "Bader charges", "method": {"name": "r²SCAN, with Bader's analysis of the density", "program": "our DFT code", "known_error": "In our tests on over 100 crystals, our DFT code's and VASP's mean charges of an element differed by 0.01 e in the median, and by about 0.3 e at most, in perchlorates, where our DFT code's match a calculation with all the electrons."}, "notes": ["A Bader charge is not an oxidation state: in a salt it's usually smaller, and in an alloy it also counts how the atoms share the space.", "Our own script averages the atoms' charges, and gives any maximum of the density on a bond between two like atoms of a non-metal or metalloid to those atoms.", "Electrons between the atoms, as in an electride, count as an atom's unless the density has a maximum there."], "caution": "The crystal's structure or ground state is in some doubt; see the notes after the results.", "structure": {"cell": {"a": 6.721, "c": 5.396}, "sites": [["Zr", "8m", 0.1572, 0.3434, 0], ["Pd", "2a", 0, 0, 0.25], ["Ga", "2c", 0.5, 0.5, 0.25]], "relaxed_in": "r²SCAN", "starting_structure": "a guess, made by putting other elements into a known structure and scaling its cell"}, "values": {"mean_charges_e": {"Zr": 0.78, "Pd": -1.58, "Ga": -1.55}, "mean_basin_volumes_Å3": {"Zr": 19.3, "Pd": 22.5, "Ga": 22.0}}, "ground_state": {"method": "r²SCAN", "program": "our DFT code", "energy_above_hull_meV_per_atom": 17, "magnetic_order": "antiferromagnetic", "kind_of_order_is_decided_in_this_method": false}, "notes_on_the_results": {"notes": ["The remaining notes are on the crystal's structure and ground state.", "The magnetic order is undecided, since the lowest states are too close to rank with confidence. DFT often gives a metal weak moments that the real one lacks, so this one's may not be real."]}, "run_times": {"this_property": ["Our DFT code, r²SCAN single point with Bader charges (24 atoms, 180 k-points, spin-polarised): 98 s on 16 vCPUs (Intel Xeon)."]}}